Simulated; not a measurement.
{"film": "amorphous In–Ga–Zn oxide (In:Ga:Zn = 2:1:1)", "defect": "one added F", "series": "Added F atoms in amorphous In–Ga–Zn oxide (In:Ga:Zn = 2:1:1), from site to site", "method": "Plane-wave PAW DFT in our DFT code, at the one k-point (¼, ¼, ¼) and at the film's own fixed lattice. r²SCAN found the structures, with the middle of a smooth cutoff at 330 eV in the searches and then at 540 eV. HSE06, DD-PBE0 and HISS are single points at those structures, at 510 eV. DD-PBE0 has 1/ε∞ = 0.267 of exact exchange, by the film's calculated ε∞, and HISS is a double range-separated hybrid. An even number of electrons was relaxed without spin, and then tested for a lower magnetic state in r²SCAN, but not in the hybrids. \"HSE06, relaxed\" is no single point, but has each structure converged again in HSE06. At each charge DFT relaxed starting structures about the site. Where a first round of those gave a form of the wanted sort, with an even number of electrons, a learned potential proposed more. The lowest form of that sort was taken, which needn't be the lowest in the cell. Where hops were searched, it then settled, step by step, into any lower minimum that it reaches with its charge kept, either over less than 0.2 eV or, if that minimum is no hop away, by a way no higher than its lowest hop. The film wasn't annealed about it. Only the ion F⁻ was searched, between the film's atoms or in the place of an O that it pushes out. The first starts lay within about 3.5 Å of the chosen O, and were followed wherever they relaxed to. A hop moves the defect by over 1.5 Å, or changes which anions are bonded to each other. It keeps its charge all the way, and in r²SCAN has a barrier back of at least 0.15 eV. Ways on which the charge leaves for a band weren't aimed at, and don't count. A move of under 2.5 Å counts only if the ion both loses a metal and gains one. Changing places with an O was hardly searched. A hop may only cross the void that it's in, and leaving that can take several times as much, so the lowest doesn't show how mobile it is. A hop's barrier is r²SCAN's highest saddle over the start, with no zero-point energy or correction for images. Where it has several, those within 0.1 eV of that one were tested too, and some lower ones, as where its prefactor is large. Its rate adds the waiting time over any of them that lengthens the wait by a quarter or more in some method. An untested one may still be the slowest. A rate is along that one way, and counts no time in any minimum but the start. A hop's end may fall further. A single hop may be undone, so these aren't the activation energies of diffusion. Climbing-image nudged elastic bands (NEBs) ran towards the likeliest neighbouring minima. A saddle was sought at each hump, and any that converged was relaxed down both sides, until saddles, or NEBs with no hump, joined the two ends, or a few rounds had run. The lowest hops found are given, with each sort of end in turn. Rates are from harmonic transition-state theory with quantum modes and no thermal expansion, times Skodje and Truhlar's tunnelling factor for a parabolic barrier. A prefactor is one saddle's rate divided by exp(−barrier/kT), so it includes the zero-point energy, which the barrier leaves out. Every method's rate has r²SCAN's prefactor, in which any other mode within 15 cm⁻¹ of zero counts as 15. The modes are the whole cell's, at the lower cutoff. Structures and charges are r²SCAN's. A way that was still unjoined after a few rounds of NEBs was dropped, unless those put it under every joined hop, in which case more were run. In, Ga and Zn count as bonded to O, F or N within 2.65, 2.35 and 2.5 Å, and to Cl within 0.35 more. Two anions are bonded within 2.1 Å, or 2.3 with Cl. A metal's count of O leaves out an added O₂. Its bond to O is broken or made if it passes that length by 0.15 Å on both sides.", "film's_making": "The film is modelled by 8 cubic, periodic and stoichiometric cells of 171 atoms, with no surface and no hydrogen of their own. A learned potential cooled each from a melt, at 10 K/ps from 1,900 to 700 K, at no pressure. r²SCAN relaxed the cells to zero pressure, though a cube keeps a shear stress of about 1 GPa, and aged them: it put a vacancy (neutral, and +2) or a proton at each O, or a hydride beside each metal atom, relaxed, undid that and relaxed again, and kept any form that was over 0.04 eV lower with no O–O or metal–metal bond. A wider search can still find lower ones. A sputtered or ALD film isn't made so, and its structure may differ.", "known_errors": "At 14 sites of seven such defects in two compositions, r²SCAN's search was repeated with about twice the starts and paths. Two, of F and Cl in an O's place, found lower starts and hadn't ended. Of the others' 14 lowest barriers, eight stayed within 0.05 eV, and six fell, by 3 to 23%, so a lower hop is often missed. Converged again in cells four times as large, in r²SCAN at the lower cutoff, 13 barriers moved by 0.06 eV (root mean square; 4% of their mean), and one of them by about 20%. Another, which moves 26 atoms, didn't converge there. At the same structures, 94 r²SCAN barriers, none of them O₂'s, differed in VASP by 0.05 eV (root mean square; 4% of their mean), and the oxide ion's by 9%. Against the RPA at the same structures, 131 barriers of F, Cl, N₂ and the oxide ion differed by 8% in r²SCAN, 4% in HSE06, 5% in DD-PBE0 and 14% in HISS (root mean squares, over their mean of 1.3 eV). These defects' prefactors weren't tested, and nor was the harmonic approximation.", "lab_check": "We know of no measured barrier or rate that is surely this defect's, so these values are unchecked.", "cell": {"atoms": "In36 Ga18 Zn18 O99", "side_Å": 13.0, "film's_density_g/cm³": 6.1}, "site": "cell 4, site 79, an O that was chosen at random, apart from its cell's others", "charges": [{"charge": "−1", "start": {"it_is": "a fluoride ion", "its_anions": [{"atom": "F", "its_metals_(and_how_many_O_each_has)": "In at 2.17 Å (5 O), Zn at 2.46 Å (4 O), In at 2.48 Å (5 O), In at 2.56 Å (6 O)", "Bader_charge_e": -0.81}]}, "search": "21 relaxations at neighbouring places, 20 NEBs and 27 saddles, some of which may be the same", "hops": [{"hop": "F moves to another place", "its_move_Å": 3.99, "its_metals": {"kept": "In", "lost": "In2Zn", "gained": "GaZn"}, "saddles_on_the_way": 2, "film's_change": {"furthest_move": "F by 3.99 Å", "move_over_0.5_Å": "1 F, 2 O and 1 Zn", "bonds_broken": "1 In–O, 1 Ga–O and 1 Zn–O", "bonds_made": "2 In–O"}, "saddle": {"its_unstable_mode_moves_most": "F", "its_anions": [{"atom": "F", "its_metals_(and_how_many_O_each_has)": "In at 2.12 Å (5 O), In at 2.26 Å (5 O), In at 2.51 Å (5 O)", "Bader_charge_e": -0.8}], "atoms_within_3.5_Å_of_the_moving_F_xyz": "F 0.00 0.00 0.00; In 0.06 0.30 2.10; In 1.56 1.32 -0.98; O -0.35 1.34 -2.03; O 1.51 1.66 1.12; In -1.03 -0.62 -2.20; O 0.33 -2.12 -1.35; O 0.07 -1.90 1.82; Ga 0.88 -2.64 0.33; O -2.61 -0.95 -0.79; Zn -1.62 2.36 -0.91; O -2.07 0.16 2.33; Ga -2.94 -0.89 1.09; O -1.52 3.01 0.87", "imaginary_wavenumber_cm⁻¹": 70}, "end": {"it_is": "a fluoride ion", "its_anions": [{"atom": "F", "its_metals_(and_how_many_O_each_has)": "Ga at 2.07 Å (4 O), Zn at 2.11 Å (4 O), In at 2.24 Å (5 O)", "Bader_charge_e": -0.8}]}, "end_over_the_start_eV": {"r²SCAN": 0.33, "HSE06": 0.35, "DD-PBE0": 0.36, "HISS": 0.42, "HSE06, relaxed": 0.36}, "barrier_eV": {"r²SCAN": 1.29, "HSE06": 1.33, "DD-PBE0": 1.34, "HISS": 1.38, "HSE06, relaxed": 1.33}, "barrier's_range_across_methods": {"eV": 0.08, "percent_of_their_mean": 6}, "zero-point_change_eV": 0.03, "rates": {"100 °C": {"prefactor_THz": 0.53, "log10_of_the_rate_per_second": {"r²SCAN": -5.7, "HSE06": -6.3, "DD-PBE0": -6.3, "HISS": -6.9, "HSE06, relaxed": -6.2}, "range_in_decades": 1.1}, "250 °C": {"prefactor_THz": 0.62, "log10_of_the_rate_per_second": {"r²SCAN": -0.7, "HSE06": -1.1, "DD-PBE0": -1.1, "HISS": -1.5, "HSE06, relaxed": -1.0}, "range_in_decades": 0.8}, "400 °C": {"prefactor_THz": 0.67, "log10_of_the_rate_per_second": {"r²SCAN": 2.1, "HSE06": 1.8, "DD-PBE0": 1.8, "HISS": 1.5, "HSE06, relaxed": 1.9}, "range_in_decades": 0.6}}}, {"hop": "F moves to another place", "its_move_Å": 3.86, "its_metals": {"kept": "none", "lost": "In3Zn", "gained": "InGaZn"}, "saddles_on_the_way": 1, "film's_change": {"furthest_move": "F by 3.86 Å", "move_over_0.5_Å": "1 F and 1 O", "bonds_broken": "1 In–O and 2 Zn–O", "bonds_made": "1 In–O and 1 Zn–O"}, "saddle": {"its_unstable_mode_moves_most": "F", "its_anions": [{"atom": "F", "its_metals_(and_how_many_O_each_has)": "Ga at 1.89 Å (4 O), In at 2.34 Å (4 O)", "Bader_charge_e": -0.8}], "atoms_within_3.5_Å_of_the_moving_F_xyz": "F 0.00 0.00 0.00; Ga -0.36 -0.66 -1.74; In -1.35 1.91 -0.01; O -2.19 0.15 -0.94; O 1.52 -1.08 -1.65; O -0.22 1.90 1.74; O 2.37 -0.23 1.26; Zn 2.99 0.06 -0.49; Zn 1.68 -2.56 -0.43; In -2.76 -1.34 0.48; O -0.29 0.56 -3.12; O -2.02 -0.87 2.36; O -1.32 -2.35 -1.87; In 1.62 1.22 2.59; Zn -1.49 0.86 2.84; O -0.07 3.17 -1.14", "imaginary_wavenumber_cm⁻¹": 95}, "end": {"it_is": "a fluoride ion", "its_anions": [{"atom": "F", "its_metals_(and_how_many_O_each_has)": "Zn at 2.07 Å (4 O), In at 2.25 Å (4 O), Ga at 2.27 Å (4 O)", "Bader_charge_e": -0.8}]}, "end_over_the_start_eV": {"r²SCAN": 0.4, "HSE06": 0.41, "DD-PBE0": 0.41, "HISS": 0.46, "HSE06, relaxed": 0.4}, "barrier_eV": {"r²SCAN": 1.52, "HSE06": 1.59, "DD-PBE0": 1.61, "HISS": 1.78, "HSE06, relaxed": 1.59}, "barrier's_range_across_methods": {"eV": 0.27, "percent_of_their_mean": 16}, "zero-point_change_eV": -0.01, "rates": {"100 °C": {"prefactor_THz": 1.1, "log10_of_the_rate_per_second": {"r²SCAN": -8.4, "HSE06": -9.4, "DD-PBE0": -9.8, "HISS": -12.0, "HSE06, relaxed": -9.5}, "range_in_decades": 3.6}, "250 °C": {"prefactor_THz": 1.1, "log10_of_the_rate_per_second": {"r²SCAN": -2.6, "HSE06": -3.3, "DD-PBE0": -3.5, "HISS": -5.1, "HSE06, relaxed": -3.3}, "range_in_decades": 2.6}, "400 °C": {"prefactor_THz": 1.0, "log10_of_the_rate_per_second": {"r²SCAN": 0.7, "HSE06": 0.1, "DD-PBE0": -0.1, "HISS": -1.3, "HSE06, relaxed": 0.1}, "range_in_decades": 2.0}}}], "barriers_of_the_other_hops_that_were_found,_in_r²SCAN_at_the_lower_cutoff_eV": [1.68, 1.76, 2.52, 2.58], "notes": ["r²SCAN's search also met a minimum 0.33 eV under the start, with the defect 4.8 Å away and 8 of the atoms moved by over 0.5 Å."]}], "note_on_the_runs": "A run of rough relaxations has up to four, with the time of all and the steps of the longest.", "run_times": ["rough r²SCAN relaxations of a search, in our DFT code, 6 runs (172 atoms): 96 to 1,880 s each on 4 vCPUs (AMD EPYC, Intel Xeon).", "rough r²SCAN bands, with their saddles and descents, in our DFT code, 20 runs (172 atoms): 992 to 9,960 s each on 4 vCPUs (AMD EPYC, AMD EPYC 9755, Intel Xeon).", "r²SCAN saddle search and single point, in our DFT code, 2 runs (172 atoms): 270 to 320 s each on 8 vCPUs (AMD EPYC 9755).", "single points in HSE06, DD-PBE0, HISS, with the search for lower states, in our DFT code, 4 runs (172 atoms): 40 to 49 s each on one H100.", "HSE06 saddle search and single point, in our DFT code, 2 runs (172 atoms): 32 to 35 s each on one H100.", "r²SCAN relaxation and single point, in our DFT code, 2 runs (172 atoms): 228 to 531 s each on 8 vCPUs (AMD EPYC 9755).", "HSE06 relaxation and single point, in our DFT code, 2 runs (172 atoms): 23 to 34 s each on one H100.", "the whole cell's rough r²SCAN force constants, by finite differences, in our DFT code, 3 runs (172 atoms): 209 to 236 s each on one H100."]}